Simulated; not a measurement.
{"series": "Core-level shifts of the host's atoms around a guest on a site of Zr next to an interstitial O in monoclinic ZrO₂", "what_changes": "the guest and the charge, and with them at times the shape or the kind of site", "about": "These values are gathered from the members' own records, and the series may have further members that aren't given here. A pair of members is compared in the methods that have both. The methods disagree on it if two put it in opposite orders, each by more than any stated margin, and it's otherwise too close to tell if one is within that margin. Signs are counted likewise. A percentage is null where the mean size is within the margin. Agreement between methods doesn't show that they're right.", "quantities": [{"quantity": "the O 1s shift of any O that is bonded to H, or else of the defect's own O, or else of the one whose bonds it changes most, or if our count of bonds finds none, of the one within 5.5 Å that has the largest initial-state shift, against its own site in the perfect crystal (or, if it's on none, the mean of the sites), in eV", "methods_and_checks": ["Each is a ΔSCF shift in VASP, with a whole core hole, on r²SCAN's structure in a cell of 144 sites, and is positive for a higher binding energy. A small v is a vacancy. This method missed its lab check: r²SCAN's shifts of hosts' atoms were a mean 56% off those measured for the same bonds at surfaces, at interfaces and in films, mostly too large at charged defects and too small at neutral ones, and its shifts of guests were 89% off. That of Si–H in silicon had the wrong sign, and no metal's line was checked."], "members": [{"member": "Ge_Zr–O_i(+2)", "note": "The O is part of the defect itself, on no site of O's own or sharing one, and has 1 O at 1.49 Å and 3 Zr at 2.31 to 2.74 Å. The empty site of O is of kind 2 of 2, which has 3 Zr at 2.05 to 2.16 Å in the perfect crystal.", "r²SCAN": 2.35, "HSE06": 2.5, "PBEsol": 2.23}, {"member": "Ge_Zr–O_i(-2)", "note": "The O is part of the defect itself, on no site of O's own or sharing one, and has 3 Zr at 2.04 to 2.28 Å and 4 O at 2.42 to 2.61 Å. The empty site of O is of kind 2 of 2, which has 3 Zr at 2.05 to 2.16 Å in the perfect crystal.", "r²SCAN": -1.27, "HSE06": -1.33, "PBEsol": -1.2}, {"member": "Ge_Zr–O_i(0)", "note": "The O is part of the defect itself, on no site of O's own or sharing one, and has 1 O at 1.44 Å, 1 Ge at 1.91 Å and 2 Zr at 2.26 to 2.66 Å. The site of O that holds O and O is of kind 1 of 2, which has 4 Zr at 2.15 to 2.27 Å in the perfect crystal.", "r²SCAN": 2.84, "HSE06": 2.94, "PBEsol": 2.72}, {"member": "Hf_Zr–O_i(+2)", "note": "The O is part of the defect itself, on no site of O's own or sharing one, and has 2 O at 1.47 to 1.50 Å and 2 Zr at 2.29 to 2.60 Å. With the hole the lowest empty level lies only 0.05 eV in r²SCAN and 0.04 eV in PBEsol above the highest filled one, at this k-point. So some charge may have fallen towards that hole, or another final state may lie close by, and this shift is less sure.", "r²SCAN": 5.61, "HSE06": 6.09, "PBEsol": 5.32}, {"member": "Hf_Zr–O_i(-2)", "note": "The O is part of the defect itself, on no site of O's own or sharing one, and has 3 Zr at 2.09 to 2.19 Å and 5 O at 2.36 to 2.62 Å.", "r²SCAN": -1.34, "HSE06": -1.39, "PBEsol": -1.26}, {"member": "Nb_Zr–O_i(-1)", "note": "The O is part of the defect itself, on no site of O's own or sharing one, and has 1 Nb at 2.01 Å, 2 Zr at 2.18 to 2.25 Å and 5 O at 2.30 to 2.59 Å.", "r²SCAN": -0.84, "HSE06": -0.85, "PBEsol": -0.79}, {"member": "Si_Zr–O_i(-2)", "note": "The O is part of the defect itself, on no site of O's own or sharing one, and has 3 Zr at 2.05 to 2.34 Å and 4 O at 2.44 to 2.65 Å. The empty site of O is of kind 2 of 2, which has 3 Zr at 2.05 to 2.16 Å in the perfect crystal.", "r²SCAN": -1.17, "HSE06": -1.22, "PBEsol": -1.1}, {"member": "Si_Zr–O_i(0)", "note": "The O is part of the defect itself, on no site of O's own or sharing one, and has 1 O at 1.46 Å, 1 Si at 1.75 Å and 1 Zr at 2.44 Å.", "r²SCAN": 2.15, "HSE06": 2.17, "PBEsol": 2.06}, {"member": "Ta_Zr–O_i(-1)", "note": "The O is part of the defect itself, on no site of O's own or sharing one, and has 1 Ta at 2.02 Å, 2 Zr at 2.16 to 2.25 Å and 5 O at 2.31 to 2.60 Å.", "r²SCAN": -0.85, "HSE06": -0.87, "PBEsol": -0.79}, {"member": "Ti_Zr–O_i(+2)", "note": "The O is part of the defect itself, on no site of O's own or sharing one, and has 2 O at 1.46 to 1.48 Å, 1 Ti at 2.22 Å and 1 Zr at 2.69 Å. With the hole the lowest empty level lies only 0.10 eV in r²SCAN and 0.05 eV in PBEsol above the highest filled one, at this k-point. So some charge may have fallen towards that hole, or another final state may lie close by, and this shift is less sure.", "r²SCAN": 5.53, "HSE06": 5.9, "PBEsol": 5.28}, {"member": "Ti_Zr–O_i(-2)", "note": "The O is part of the defect itself, on no site of O's own or sharing one, and has 3 Zr at 2.07 to 2.20 Å and 5 O at 2.38 to 2.63 Å.", "r²SCAN": -1.3, "HSE06": -1.36, "PBEsol": -1.23}, {"member": "Ti_Zr–O_i(0)", "note": "The O is part of the defect itself, on no site of O's own or sharing one, and has 1 O at 1.48 Å and 3 Zr at 2.12 to 2.71 Å.", "r²SCAN": 1.99, "HSE06": 2.09, "PBEsol": 1.92}], "agreement": {"margin": 0.1, "all methods": {"on_each_member's_sign": {"agree": 12, "disagree": 0}, "on_each_pair's_order": {"agree": 59, "disagree": 0, "too_close_to_tell": 7}}, "HSE06 against r²SCAN": {"on_each_member's_sign": {"agree": 12, "disagree": 0}, "on_each_pair's_order": {"agree": 59, "disagree": 0, "too_close_to_tell": 7}, "mean_difference": 0.0808, "mean_absolute_difference_as_percent_of_the_mean_size": 5.4, "mean_absolute_difference_in_changes_between_members_as_percent_of_their_mean_size": 6.3}, "PBEsol against r²SCAN": {"on_each_member's_sign": {"agree": 12, "disagree": 0}, "on_each_pair's_order": {"agree": 60, "disagree": 0, "too_close_to_tell": 6}, "mean_difference": -0.045, "mean_absolute_difference_as_percent_of_the_mean_size": 4.9, "mean_absolute_difference_in_changes_between_members_as_percent_of_their_mean_size": 5.0}}}, {"quantity": "the Zr 3d shift of the defect's own Zr, or else of the one whose bonds it changes most, or if our count of bonds finds none, of the one within 5.5 Å that has the largest initial-state shift, against its own site in the perfect crystal (or, if it's on none, the mean of the sites), in eV", "methods_and_checks": ["Each is a ΔSCF shift in VASP, with a whole core hole, on r²SCAN's structure in a cell of 144 sites, and is positive for a higher binding energy. A small v is a vacancy. This method missed its lab check: r²SCAN's shifts of hosts' atoms were a mean 56% off those measured for the same bonds at surfaces, at interfaces and in films, mostly too large at charged defects and too small at neutral ones, and its shifts of guests were 89% off. That of Si–H in silicon had the wrong sign, and no metal's line was checked."], "members": [{"member": "Ge_Zr–O_i(+2)", "note": "The Zr is on or near a site of its own, 2.3 Å from the nearest part of the defect, and has 8 O at 2.06 to 2.34 Å. The empty site of O is of kind 2 of 2, which has 3 Zr at 2.05 to 2.16 Å in the perfect crystal.", "r²SCAN": 0.53, "HSE06": 0.57, "PBEsol": 0.5}, {"member": "Ge_Zr–O_i(-2)", "note": "The Zr is on or near a site of its own, 1.9 Å from the nearest part of the defect, and has 8 O at 2.06 to 2.48 Å. The empty site of O is of kind 2 of 2, which has 3 Zr at 2.05 to 2.16 Å in the perfect crystal.", "r²SCAN": -0.66, "HSE06": -0.69, "PBEsol": -0.64}, {"member": "Ge_Zr–O_i(0)", "note": "The Zr is on or near a site of its own, 2.7 Å from the nearest part of the defect, and has 8 O at 2.03 to 2.66 Å. The site of O that holds O and O is of kind 1 of 2, which has 4 Zr at 2.15 to 2.27 Å in the perfect crystal. Another Zr's initial-state shift in r²SCAN is the other way, +0.20 eV against this one's -0.15.", "r²SCAN": -0.15, "HSE06": -0.13, "PBEsol": -0.15}, {"member": "Hf_Zr–O_i(+2)", "note": "The Zr is on or near a site of its own, 2.3 Å from the nearest part of the defect, and has 8 O at 2.05 to 2.29 Å.", "r²SCAN": 0.63, "HSE06": 0.71, "PBEsol": 0.57}, {"member": "Hf_Zr–O_i(-2)", "note": "The Zr is on or near a site of its own, 2.1 Å from the nearest part of the defect, and has 8 O at 2.07 to 2.40 Å.", "r²SCAN": -0.59, "HSE06": -0.63, "PBEsol": -0.57}, {"member": "Nb_Zr–O_i(-1)", "note": "The Zr is on or near a site of its own, 2.2 Å from the nearest part of the defect, and has 8 O at 2.07 to 2.39 Å. Another Zr's initial-state shift in r²SCAN is the other way, -0.24 eV against this one's +0.17.", "r²SCAN": 0.02, "HSE06": 0.03, "PBEsol": -0.01}, {"member": "Si_Zr–O_i(-2)", "note": "The Zr is on or near a site of its own, 1.9 Å from the nearest part of the defect, and has 8 O at 2.05 to 2.36 Å. The empty site of O is of kind 2 of 2, which has 3 Zr at 2.05 to 2.16 Å in the perfect crystal. Another Zr's initial-state shift in r²SCAN is the other way, +0.26 eV against this one's -0.38.", "r²SCAN": -0.47, "HSE06": -0.5, "PBEsol": -0.46}, {"member": "Si_Zr–O_i(0)", "note": "The Zr is on or near a site of its own, 2.4 Å from the nearest part of the defect, and has 8 O at 2.07 to 2.44 Å.", "r²SCAN": -0.02, "HSE06": 0.0, "PBEsol": -0.04}, {"member": "Ta_Zr–O_i(-1)", "note": "The Zr is on or near a site of its own, 2.3 Å from the nearest part of the defect, and has 8 O at 2.05 to 2.40 Å.", "r²SCAN": -0.23, "HSE06": -0.25, "PBEsol": -0.23}, {"member": "Ti_Zr–O_i(+2)", "note": "The Zr is on or near a site of its own, 2.7 Å from the nearest part of the defect, and has 8 O at 2.08 to 2.69 Å.", "r²SCAN": 0.36, "HSE06": 0.36, "PBEsol": 0.36}, {"member": "Ti_Zr–O_i(-2)", "note": "The Zr is on or near a site of its own, 2.1 Å from the nearest part of the defect, and has 8 O at 2.07 to 2.40 Å.", "r²SCAN": -0.58, "HSE06": -0.61, "PBEsol": -0.56}, {"member": "Ti_Zr–O_i(0)", "note": "The Zr is on or near a site of its own, 2.2 Å from the nearest part of the defect, and has 8 O at 2.08 to 2.29 Å.", "r²SCAN": 0.14, "HSE06": 0.17, "PBEsol": 0.1}], "agreement": {"margin": 0.1, "all methods": {"on_each_member's_sign": {"agree": 9, "disagree": 0, "too_close_to_tell": 3}, "on_each_pair's_order": {"agree": 59, "disagree": 0, "too_close_to_tell": 7}}, "HSE06 against r²SCAN": {"on_each_member's_sign": {"agree": 10, "disagree": 0, "too_close_to_tell": 2}, "on_each_pair's_order": {"agree": 60, "disagree": 0, "too_close_to_tell": 6}, "mean_difference": 0.00417, "mean_absolute_difference_as_percent_of_the_mean_size": 8.0, "mean_absolute_difference_in_changes_between_members_as_percent_of_their_mean_size": 7.9}, "PBEsol against r²SCAN": {"on_each_member's_sign": {"agree": 9, "disagree": 0, "too_close_to_tell": 3}, "on_each_pair's_order": {"agree": 59, "disagree": 0, "too_close_to_tell": 7}, "mean_difference": -0.00917, "mean_absolute_difference_as_percent_of_the_mean_size": 5.7, "mean_absolute_difference_in_changes_between_members_as_percent_of_their_mean_size": 5.8}}}]}